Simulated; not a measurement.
{"material": "I4/mcm CuAl₂(110) on Aea2 Si₂CN₄(100)", "family": "metals on semiconductors and insulators", "design": {"substrate": "Si2CN4", "film": "CuAl2", "fit": 1}, "method": "One abrupt interface between two stoichiometric slabs in vacuum, at 0 K, with the film strained to the substrate. Indices are on the axes of each space group's standard setting. Each crystal was relaxed beforehand in r²SCAN+rVV10 in VASP. The learned potential PET-MAD ranked its faces and endings, and with D3 chose the arrangement, and but for magnetic metals and some other magnets set the film's thinning and inner displacements and each slab's far face, which DFT holds as they are. r²SCAN+rVV10 in our DFT code (PAW, 480 eV, dipole correction) relaxed up to 6 Å on each side of the interface, and the same atoms of each slab alone, for up to three pairs of endings. The values are those of the pair with the highest work of separation less the cost of its two cuts, which is the potential's less what the bare slabs gain in DFT. Band edges are those of the unstrained bulk crystals in HSE06, plus any spin–orbit shift from r²SCAN in VASP, lined up by the atoms' potentials in each slab's middle, and followed to the interface along any field there.", "check_against_measurements": {"summary": "The barriers were compared with published measurements on 249 pairs, whatever face was measured and with a pair's two barriers related by its measured gap, and were 0.45 eV off for electrons and 0.53 for holes (root mean square), with the largest misses on wide gaps. Their differences between two substrates under one metal beat predicting none, though for electrons only narrowly without the gaps of over 5 eV, but those between two metals on one substrate didn't: they were 0.44 eV off against 0.38, though 70% of those measured at 0.2 eV or more had the right sign. The works were compared with those of 62 pairs, mostly from liquid drops on ceramics or glass and then raised by 28% (the median by which the solid metals' calculated surface energies exceed their liquids' measured surface tensions), and were 0.76 J/m² too high on average, most of all on nitrides, SiC and diamond, and their differences were worse than predicting none (1.04 against 0.54 J/m²). The dipole is unchecked. Where two metals' barriers were calculated to differ by 0.65 eV or more, the measured difference was typically a third of that, so a ranking of metals is the calculation's, and may not hold in real contacts. The 25 electron barriers that were calculated at 0.6 eV or less, with 1.5 eV or more for holes, were 0.5 eV too low on average. About a fifth of the library was added after this comparison: most of its magnets, ordered alloys and semimetals, every crystal of over 24 atoms, and those with Pr, Nd or a noble gas. Eleven electron barriers with those metals, seven of them Cr's, were then 0.77 eV off, or 0.43 without Cr on BN, which was 2.2 eV too low. Three more were stopped unfinished.", "properties": {"electron barrier": {"bar": "missed, with an error in a change of substrate of 0.63 eV, against a bar of 0.40 and 1.31 for predicting no change", "least_change_taken_as_resolved": "0.65 eV"}, "hole barrier": {"bar": "missed, with an error in a change of substrate of 0.80 eV, against a bar of 0.40 and 1.71 for predicting no change", "least_change_taken_as_resolved": "0.8 eV"}}, "failed": {"a barrier's change between two metals on one substrate": "an error of 0.44 eV, against a bar of 0.40 and 0.38 for predicting no change", "work of separation": "an error in a change of 1.04 J/m², against a bar of 0.45 and 0.54 for predicting no change"}}, "known_limit": "Against measurements of liquid metals on crystals with a gap, this method's works of separation did worse than predicting no change. They are those of ideal, clean faces, and can be many times the measured ones, above all on diamond, SiC and nitrides. Our DFT code often warns that a k-mesh, which is shifted off Γ, lacks the crystal's symmetry. For 107 bulk crystals with that warning, the HSE06 gaps were within 0.1 eV of VASP's. Its effect on the slabs is untested.", "warnings": ["Nothing tests how far the two crystals would react in time, or whether this interface could be grown. Other faces, endings or oxygen contents can give very different values."], "substrate": {"formula": "Si2CN4", "space_group": "Aea2", "lattice_lengths_A": [5.447, 13.937, 4.835], "face": "(100)", "cells_in_the_ending": 1, "outer_planes_before_relaxing": "SiN, CN₂ at 0.7 Å, SiN at 1.3 Å, SiN at 2.8 Å", "on_the_relaxed_bare_face": "each element's outermost atom lies at a depth of 0.0 Å for N, 0.4 Å for C and 0.5 Å for Si", "hse06_gap_eV": 5.77, "r2scan_rvv10_gap_without_spin_orbit_coupling_eV": 4.9, "spin_orbit_coupling_included": false, "bare_ionisation_energy_eV": 7.69, "bare_electron_affinity_eV": 1.92}, "film": {"formula": "CuAl2", "space_group": "I4/mcm", "lattice_lengths_A": [5.99, 5.99, 4.791], "face": "(110)", "cells_in_the_ending": 1, "outer_planes_before_relaxing": "Al₂, Al at 1.3 Å, Cu₂ at 2.1 Å, Al at 2.9 Å", "on_the_relaxed_bare_face": "each element's outermost atom lies at a depth of 0.0 Å for Al and 2.1 Å for Cu", "note": "The lattice lengths are the unstrained crystal's, and the bare levels the strained film's.", "bare_work_function_eV": 4.51}, "fit": "5 cells of CuAl₂(110) on 3 of Si₂CN₄(100), with [1-11] along [001], in 101.1 Å² and 237 atoms; the film is strained by +0.8% and −1.2% in the plane and +0.3% along its normal", "values": {"electron_barrier_eV": 2.82, "hole_barrier_eV": 2.94, "work_of_separation_J_per_m2": 1.22, "shortest_distance_across_A": 1.85, "interface_dipole_eV": -0.23}, "standard_errors": {"work_of_separation_J_per_m2": 0.03, "electron_barrier_eV": 0.08, "hole_barrier_eV": 0.08, "interface_dipole_eV": 0.09, "shortest_distance_across_A": 0.02}, "definitions": {"electron_barrier_eV": "The substrate's conduction edge less the Fermi level.", "hole_barrier_eV": "The Fermi level less the substrate's valence edge.", "work_of_separation_J_per_m2": "The energy to part the interface into two relaxed slabs, with the film still strained.", "shortest_distance_across_A": "The shortest distance between an atom of the substrate and one of the film.", "interface_dipole_eV": "How far joining raises the film's levels against the substrate's, from where a common vacuum level puts them.", "standard_errors": "Rough allowances for tied endings, a field in a slab, charge in r²SCAN's bands or a semimetal's gap on the k-mesh. They aren't statistical, and leave out the method's own error."}, "search": ["the learned potential PET-MAD, with D3's dispersion, relaxed 32 placings of 2 pairs of endings, and has a work of separation of 1.41 J/m² for this one", "Si₂CN₄ ends, before relaxing and in one cell of its face, in SiN, CN₂ at 0.7 Å, SiN at 1.3 Å, SiN at 2.8 Å", "CuAl₂ ends, before relaxing and in one cell of its face, in Al₂, Al at 1.3 Å, Cu₂ at 2.1 Å, Al at 2.9 Å"], "other_endings": ["in the same DFT with CuAl₂ ending in Al, Cu₂ at 0.8 Å, Al at 1.5 Å, Al₂ at 2.9 Å, which ranks 0.06 J/m² behind: electron barrier 2.98 eV, hole barrier 2.78 eV, dipole −0.42 eV and work of separation 1.17 J/m², with a bare work function of 4.49 eV for CuAl₂ and Al–N nearest across (its joined cell's furthest atom, of Cu, moved 1.01 Å)", "another pair of endings ties with the first, in this ranking or in the potential's alone, so its values could have come first"], "bonding": "shortest distance across 1.85 Å (Al–N, the film's atom first); contacts within 1.17 times their covalent radii and 0.7 Å of both atoms' shortest: Al–N 4.9 per nm² at 1.85–2.17 Å, Al–Si 3.0 per nm² at 2.45–2.51 Å", "structure": {"cell_A": [[4.835, 0.0, 0.0], [-2.418, 20.905, 0.0], [0.0, 0.0, 43.2]], "symbols": "N Si N C N Si N N Si N C N Si N N Si N C N Si N N Si N C N Si N N Si N C N Si N N Si N C N Si N N Si N C N Si N N Si N C N Si N N Si N C N Si N N Si N C N Si N N Si N C N Si N N Si N C N Si N N Si N C N Si N N Si N C N Si N N Si N C N Si N N Si N C N Si N N Si N C N Si N N Si N C N Si N N Si N C N Si N N Si N C N Si N N Si N C N Si N Al Cu Cu Al Al Al Al Cu Cu Al Al Al Al Cu Cu Al Al Al Al Cu Cu Al Al Al Al Cu Cu Al Al Al Al Cu Cu Al Al Al Al Cu Cu Al Al Al Al Cu Cu Al Al Al Al Cu Cu Al Al Al Al Cu Cu Al Al Al Al Cu Cu Al Al Al Al Cu Cu Al Al Al Al Cu Cu Al Al Al Al Cu Cu Al Al Al Al Cu Cu Al Al Al", "substrate_atoms": 147, "positions_from_the_learned_potential_A": [[-0.73, 16.62, 6.51], [2.61, 16.27, 7.0], [1.89, 14.77, 6.93], [2.13, 13.57, 6.96], [-0.15, 19.36, 6.99], [-0.02, 17.73, 7.52], [1.66, 17.43, 7.8], [-0.74, 17.68, 9.14], [2.42, 18.04, 9.26], [2.15, 19.7, 9.44], [-0.22, 13.9, 9.74], [-0.23, 15.07, 10.03], [0.0, 16.72, 10.37], [1.67, 17.13, 10.53], [-0.74, 17.1, 11.88], [2.42, 16.75, 12.03], [2.14, 15.13, 12.42], [2.18, 13.94, 12.56], [-0.27, 19.71, 12.7], [0.01, 18.09, 13.08], [1.68, 17.74, 13.24], [-0.74, 17.74, 14.6], [2.42, 18.09, 14.75], [2.14, 19.71, 15.14], [-0.24, 13.94, 15.28], [-0.27, 15.13, 15.42], [0.01, 16.75, 15.81], [1.68, 17.1, 15.96], [-0.74, 17.1, 17.32], [2.42, 16.75, 17.48], [2.14, 15.13, 17.86], [2.18, 13.94, 18.0], [-0.27, 19.71, 18.15], [0.01, 18.09, 18.53], [1.68, 17.74, 18.68], [-0.78, 17.75, 20.04], [2.4, 18.18, 20.17], [2.22, 19.84, 20.45], [-0.16, 14.0, 20.74], [-0.24, 15.17, 21.04], [-0.05, 16.83, 21.28], [1.59, 17.31, 21.46], [-0.84, 17.33, 22.77], [2.33, 16.92, 22.96], [2.14, 15.26, 23.24], [2.49, 14.15, 22.94], [0.18, 20.0, 23.02], [-0.1, 18.47, 23.85], [1.46, 17.69, 24.32], [4.1, 2.68, 6.51], [2.61, 2.33, 7.0], [1.89, 0.84, 6.93], [-0.29, 20.54, 6.96], [-0.15, 5.42, 6.99], [-0.02, 3.79, 7.52], [1.66, 3.5, 7.8], [4.1, 3.74, 9.14], [2.42, 4.1, 9.26], [2.15, 5.76, 9.44], [2.2, 20.87, 9.74], [4.61, 1.13, 10.03], [0.0, 2.79, 10.37], [1.67, 3.19, 10.53], [4.1, 3.17, 11.88], [2.42, 2.82, 12.03], [2.14, 1.2, 12.42], [2.18, 0.0, 12.56], [-0.27, 5.77, 12.7], [0.01, 4.15, 13.08], [1.68, 3.8, 13.24], [4.1, 3.8, 14.6], [2.42, 4.15, 14.75], [2.14, 5.77, 15.14], [4.59, 0.0, 15.28], [4.56, 1.2, 15.42], [0.01, 2.82, 15.81], [1.68, 3.17, 15.96], [4.1, 3.17, 17.32], [2.42, 2.82, 17.48], [2.14, 1.2, 17.86], [2.18, 0.0, 18.0], [-0.27, 5.77, 18.15], [0.01, 4.15, 18.53], [1.68, 3.8, 18.68], [4.13, 3.79, 20.06], [2.47, 4.21, 20.16], [2.27, 5.87, 20.49], [4.66, 0.08, 20.79], [4.63, 1.23, 21.17], [0.08, 2.89, 21.3], [1.77, 3.24, 21.42], [4.21, 3.43, 22.8], [2.55, 3.08, 22.94], [2.43, 1.44, 23.64], [2.52, 0.26, 23.26], [0.15, 6.09, 22.77], [0.2, 4.62, 23.76], [1.8, 4.09, 24.06], [1.68, 9.65, 6.51], [0.19, 9.3, 7.0], [-0.53, 7.8, 6.93], [-0.29, 6.6, 6.96], [2.27, 12.39, 6.99], [2.4, 10.76, 7.52], [-0.75, 10.46, 7.8], [1.68, 10.71, 9.14], [0.0, 11.07, 9.26], [-0.27, 12.73, 9.44], [2.2, 6.93, 9.74], [2.19, 8.1, 10.03], [2.42, 9.76, 10.37], [-0.75, 10.16, 10.53], [1.68, 10.14, 11.88], [0.01, 9.78, 12.03], [-0.27, 8.16, 12.42], [-0.24, 6.97, 12.56], [2.14, 12.74, 12.7], [2.42, 11.12, 13.08], [-0.74, 10.77, 13.24], [1.68, 10.77, 14.6], [0.01, 11.12, 14.75], [-0.27, 12.74, 15.14], [2.18, 6.97, 15.28], [2.14, 8.16, 15.42], [2.42, 9.78, 15.81], [-0.74, 10.14, 15.96], [1.68, 10.14, 17.32], [0.01, 9.78, 17.48], [-0.27, 8.16, 17.86], [-0.24, 6.97, 18.0], [2.14, 12.74, 18.15], [2.42, 11.12, 18.53], [-0.74, 10.77, 18.68], [1.66, 10.73, 20.03], [0.0, 11.16, 20.19], [-0.13, 12.83, 20.47], [2.24, 7.03, 20.82], [2.15, 8.17, 21.21], [2.37, 9.86, 21.31], [-0.78, 10.21, 21.45], [1.58, 10.48, 22.75], [-0.04, 10.01, 23.0], [0.06, 8.35, 23.67], [0.12, 7.22, 23.16], [2.79, 13.0, 22.69], [2.5, 11.62, 23.69], [-0.97, 10.71, 24.22], [1.34, 9.13, 36.69], [2.55, 11.23, 36.26], [3.75, 9.14, 36.27], [0.13, 11.23, 35.55], [2.52, 9.82, 34.16], [0.15, 8.45, 34.16], [0.13, 11.22, 32.82], [3.76, 9.13, 32.07], [2.55, 11.22, 32.06], [1.34, 9.13, 31.29], [1.31, 11.87, 29.98], [-1.04, 10.53, 29.95], [1.48, 9.07, 28.64], [2.57, 11.2, 27.81], [-0.96, 9.1, 27.72], [0.16, 11.23, 27.33], [2.87, 9.93, 25.67], [0.58, 8.51, 25.71], [3.75, 4.95, 36.69], [0.13, 7.05, 36.26], [1.34, 4.96, 36.27], [2.55, 7.05, 35.55], [0.11, 5.64, 34.16], [2.57, 4.27, 34.16], [2.55, 7.04, 32.82], [1.34, 4.95, 32.07], [0.13, 7.04, 32.06], [3.76, 4.95, 31.29], [3.76, 7.72, 29.93], [1.42, 6.37, 29.95], [3.68, 4.97, 28.64], [0.21, 7.06, 27.83], [1.26, 4.9, 27.86], [2.57, 7.02, 26.89], [-0.17, 5.57, 26.0], [2.44, 4.3, 25.78], [1.34, 0.77, 36.69], [2.55, 2.86, 36.26], [3.75, 0.77, 36.27], [0.13, 2.87, 35.55], [2.52, 1.46, 34.16], [0.15, 0.09, 34.16], [0.13, 2.86, 32.82], [3.76, 0.77, 32.07], [2.55, 2.86, 32.06], [1.34, 0.77, 31.29], [1.28, 3.53, 29.97], [3.78, 2.22, 29.97], [1.28, 0.78, 28.64], [2.47, 2.85, 27.79], [3.72, 0.8, 27.95], [0.04, 2.81, 27.0], [2.49, 1.35, 25.74], [0.14, 0.2, 25.91], [1.34, 17.5, 36.69], [2.55, 19.59, 36.26], [-1.08, 17.5, 36.27], [0.13, 19.59, 35.55], [2.52, 18.18, 34.16], [0.15, 16.82, 34.16], [0.13, 19.59, 32.82], [-1.08, 17.5, 32.07], [2.55, 19.59, 32.06], [1.34, 17.5, 31.29], [1.27, 20.23, 29.97], [-1.07, 18.91, 29.93], [1.34, 17.51, 28.58], [2.52, 19.56, 27.82], [-1.06, 17.51, 27.63], [0.12, 19.69, 27.14], [-2.01, 18.48, 25.52], [0.4, 16.61, 25.71], [-1.08, 13.32, 36.69], [0.13, 15.41, 36.26], [1.34, 13.32, 36.27], [2.55, 15.41, 35.55], [0.11, 14.0, 34.16], [2.57, 12.63, 34.16], [2.55, 15.4, 32.82], [1.34, 13.31, 32.07], [0.13, 15.4, 32.06], [-1.08, 13.31, 31.29], [-1.12, 16.14, 29.95], [1.4, 14.77, 30.0], [-1.18, 13.35, 28.64], [0.1, 15.44, 27.93], [1.23, 13.33, 27.95], [2.53, 15.36, 27.08], [-0.18, 14.0, 25.85], [2.24, 12.76, 25.86]], "relaxed_positions_A": [[-0.73, 16.62, 6.51], [2.61, 16.27, 7.0], [1.89, 14.77, 6.93], [2.13, 13.57, 6.96], [-0.15, 19.36, 6.99], [-0.02, 17.73, 7.52], [1.66, 17.43, 7.8], [-0.74, 17.68, 9.14], [2.42, 18.04, 9.26], [2.15, 19.7, 9.44], [-0.22, 13.9, 9.74], [-0.23, 15.07, 10.03], [0.0, 16.72, 10.37], [1.67, 17.13, 10.53], [-0.74, 17.1, 11.88], [2.42, 16.75, 12.03], [2.14, 15.13, 12.42], [2.18, 13.94, 12.56], [-0.27, 19.71, 12.7], [0.01, 18.09, 13.08], [1.68, 17.74, 13.24], [-0.74, 17.74, 14.6], [2.42, 18.09, 14.75], [2.14, 19.71, 15.14], [-0.24, 13.94, 15.28], [-0.27, 15.13, 15.42], [0.01, 16.75, 15.81], [1.68, 17.1, 15.96], [-0.74, 17.1, 17.32], [2.42, 16.75, 17.48], [2.14, 15.13, 17.86], [2.18, 13.94, 18.0], [-0.27, 19.71, 18.15], [0.01, 18.09, 18.53], [1.68, 17.74, 18.68], [-0.78, 17.76, 20.04], [2.4, 18.18, 20.19], [2.21, 19.85, 20.42], [-0.17, 14.01, 20.72], [-0.24, 15.18, 20.99], [-0.05, 16.84, 21.29], [1.59, 17.33, 21.48], [-0.85, 17.29, 22.78], [2.32, 16.89, 22.98], [2.11, 15.23, 23.18], [2.47, 14.1, 22.92], [0.29, 19.89, 23.03], [-0.1, 18.43, 23.88], [1.47, 17.63, 24.38], [4.1, 2.68, 6.51], [2.61, 2.33, 7.0], [1.89, 0.84, 6.93], [-0.29, 20.54, 6.96], [-0.15, 5.42, 6.99], [-0.02, 3.79, 7.52], [1.66, 3.5, 7.8], [4.1, 3.74, 9.14], [2.42, 4.1, 9.26], [2.15, 5.76, 9.44], [2.2, 20.87, 9.74], [4.61, 1.13, 10.03], [0.0, 2.79, 10.37], [1.67, 3.19, 10.53], [4.1, 3.17, 11.88], [2.42, 2.82, 12.03], [2.14, 1.2, 12.42], [2.18, 0.0, 12.56], [-0.27, 5.77, 12.7], [0.01, 4.15, 13.08], [1.68, 3.8, 13.24], [4.1, 3.8, 14.6], [2.42, 4.15, 14.75], [2.14, 5.77, 15.14], [4.59, 0.0, 15.28], [4.56, 1.2, 15.42], [0.01, 2.82, 15.81], [1.68, 3.17, 15.96], [4.1, 3.17, 17.32], [2.42, 2.82, 17.48], [2.14, 1.2, 17.86], [2.18, 0.0, 18.0], [-0.27, 5.77, 18.15], [0.01, 4.15, 18.53], [1.68, 3.8, 18.68], [4.13, 3.83, 20.05], [2.47, 4.26, 20.16], [2.27, 5.93, 20.4], [4.68, 0.11, 20.73], [4.69, 1.27, 21.04], [0.09, 2.93, 21.29], [1.76, 3.33, 21.42], [4.22, 3.4, 22.8], [2.56, 3.03, 22.92], [2.35, 1.36, 23.29], [2.53, 0.17, 23.11], [0.27, 6.03, 22.78], [0.25, 4.56, 23.79], [1.82, 3.95, 24.12], [1.68, 9.65, 6.51], [0.19, 9.3, 7.0], [-0.53, 7.8, 6.93], [-0.29, 6.6, 6.96], [2.27, 12.39, 6.99], [2.4, 10.76, 7.52], [-0.75, 10.46, 7.8], [1.68, 10.71, 9.14], [0.0, 11.07, 9.26], [-0.27, 12.73, 9.44], [2.2, 6.93, 9.74], [2.19, 8.1, 10.03], [2.42, 9.76, 10.37], [-0.75, 10.16, 10.53], [1.68, 10.14, 11.88], [0.01, 9.78, 12.03], [-0.27, 8.16, 12.42], [-0.24, 6.97, 12.56], [2.14, 12.74, 12.7], [2.42, 11.12, 13.08], [-0.74, 10.77, 13.24], [1.68, 10.77, 14.6], [0.01, 11.12, 14.75], [-0.27, 12.74, 15.14], [2.18, 6.97, 15.28], [2.14, 8.16, 15.42], [2.42, 9.78, 15.81], [-0.74, 10.14, 15.96], [1.68, 10.14, 17.32], [0.01, 9.78, 17.48], [-0.27, 8.16, 17.86], [-0.24, 6.97, 18.0], [2.14, 12.74, 18.15], [2.42, 11.12, 18.53], [-0.74, 10.77, 18.68], [1.65, 10.74, 20.03], [-0.01, 11.16, 20.2], [-0.15, 12.84, 20.45], [2.22, 7.07, 20.78], [2.12, 8.2, 21.2], [2.36, 9.89, 21.33], [-0.79, 10.23, 21.45], [1.55, 10.48, 22.75], [-0.06, 9.97, 23.01], [0.03, 8.3, 23.62], [0.16, 7.18, 23.1], [2.79, 12.95, 22.71], [2.47, 11.59, 23.75], [-1.01, 10.64, 24.24], [1.32, 9.1, 36.8], [2.53, 11.2, 36.37], [3.74, 9.11, 36.37], [0.11, 11.2, 35.66], [2.51, 9.79, 34.26], [0.14, 8.42, 34.26], [0.12, 11.19, 32.93], [3.74, 9.1, 32.17], [2.53, 11.19, 32.17], [1.33, 9.1, 31.4], [1.31, 11.83, 30.08], [-1.03, 10.49, 30.04], [1.44, 9.04, 28.7], [2.58, 11.16, 27.9], [-0.98, 9.07, 27.81], [0.17, 11.19, 27.31], [2.85, 9.84, 25.71], [0.55, 8.41, 25.73], [3.74, 4.92, 36.8], [0.11, 7.02, 36.37], [1.32, 4.92, 36.37], [2.53, 7.02, 35.66], [0.09, 5.61, 34.26], [2.55, 4.24, 34.26], [2.54, 7.01, 32.93], [1.33, 4.92, 32.17], [0.12, 7.01, 32.17], [3.74, 4.92, 31.4], [3.74, 7.68, 30.02], [1.4, 6.34, 30.06], [3.68, 4.94, 28.72], [0.18, 7.01, 27.92], [1.24, 4.88, 27.95], [2.56, 6.95, 27.0], [-0.18, 5.54, 26.01], [2.41, 4.22, 25.85], [1.32, 0.74, 36.8], [2.53, 2.83, 36.37], [3.74, 0.74, 36.37], [0.11, 2.83, 35.66], [2.51, 1.43, 34.26], [0.14, 0.06, 34.26], [0.12, 2.83, 32.93], [3.74, 0.74, 32.17], [2.53, 2.83, 32.17], [1.33, 0.74, 31.4], [1.25, 3.51, 30.09], [3.77, 2.19, 30.11], [1.28, 0.76, 28.73], [2.48, 2.83, 27.95], [3.74, 0.76, 28.11], [0.03, 2.79, 27.14], [2.46, 1.3, 25.97], [0.05, 0.21, 25.89], [1.32, 17.47, 36.8], [2.53, 19.56, 36.37], [-1.1, 17.47, 36.37], [0.11, 19.56, 35.66], [2.51, 18.15, 34.26], [0.14, 16.79, 34.26], [0.12, 19.55, 32.93], [-1.09, 17.46, 32.17], [2.53, 19.56, 32.17], [1.33, 17.47, 31.4], [1.27, 20.2, 30.09], [-1.08, 18.86, 30.02], [1.36, 17.45, 28.66], [2.52, 19.53, 27.87], [-1.06, 17.46, 27.67], [0.12, 19.65, 27.36], [-1.97, 18.49, 25.54], [0.45, 16.55, 25.78], [-1.1, 13.28, 36.8], [0.11, 15.38, 36.37], [1.32, 13.29, 36.37], [2.53, 15.38, 35.66], [0.09, 13.97, 34.26], [2.55, 12.6, 34.26], [2.54, 15.37, 32.93], [1.33, 13.28, 32.17], [0.12, 15.37, 32.17], [-1.09, 13.28, 31.4], [-1.13, 16.08, 30.05], [1.39, 14.72, 30.1], [-1.12, 13.28, 28.74], [0.12, 15.38, 28.04], [1.27, 13.27, 28.04], [2.56, 15.28, 27.22], [-0.1, 13.96, 25.92], [2.32, 12.71, 25.93]], "largest_force_eV_per_A": 0.05}, "run_times": ["structure search with the learned potential PET-MAD and D3 (237 atoms): 515 s on 16 vCPUs (Intel Xeon).", "r²SCAN+rVV10 potentials and edges of a bulk crystal in our DFT code (14 atoms): 5 s on 16 vCPUs (AMD EPYC).", "HSE06 band edges of a bulk crystal in our DFT code (14 atoms): 16 s on 16 vCPUs (AMD EPYC).", "r²SCAN+rVV10 relaxation of a slab in our DFT code, 5 runs (90 to 237 atoms): 122 to 1,595 s each on 16 vCPUs (Intel Xeon).", "r²SCAN+rVV10 single point of a slab in our DFT code, 5 runs (90 to 237 atoms): 111 to 705 s each on 16 vCPUs (AMD EPYC, Intel Xeon)."]}